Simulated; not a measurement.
{"formula": "Fr2ZrI6", "space_group": "Fm-3m", "property": "orbital make-up of the electronic states", "method": {"name": "r²SCAN+rVV10, with Löwdin's projections of the states", "program": "our DFT code", "known_error": "In our tests on 61 crystals, our DFT code and VASP agreed within 0.05 eV on a centre and 1 point on a share nine times in ten, but another choice of orbitals often changes a share by 10 to 60% of itself, and typically moves a centre by 0.1 eV, or by 0.3 for an early metal's d and 0.7 for a metal's p."}, "notes": ["Our DFT code projects the states on free atoms' orbitals, made orthogonal by Löwdin's method, and our own script averages over energy, so counts and shares are approximate.", "A shell's centre is the mean energy of the middle 80% of its filled states, over all its element's atoms, and its marks are the means around their 10% and 90% points. Its count includes its share of the bonds, so a formally empty shell has one too.", "Energies are from the valence-band top, and states are counted down to −17 eV. A shell may have gaps between its marks, so its centre is a mean and needn't be a level. Weight in a distant band can pull a mark far out, and the centre too.", "The shares of the highest filled and the lowest empty state are means over any states that are degenerate with them. Those within 0.3 eV can differ, since a flatter band nearby can outweigh that state.", "The rest of the states lies in shells that aren't named, such as most elements' outer s, or in no orbital, as between the atoms. Most metals' empty p shells aren't projected on, so their neighbours' counts and shares take in part of that weight.", "These states are calculated without spin–orbit coupling, which would split I 5p.", "The remaining notes are on the crystal's structure and ground state.", "Nearly all the compounds of Fr from which the hull is built are copies of like elements' compounds, so a missing competing phase is likelier than usual.", "The gap of a halide in r²SCAN+rVV10 is typically 25 to 35% too narrow, by our tests.", "With spin–orbit coupling a gap in r²SCAN+rVV10 is usually too narrow, so it needn't be nearer the real one than the gap without."], "structure": {"cell": {"a": 11.673}, "sites": [["Fr", "8c", 0.25, 0.25, 0.25], ["Zr", "4a", 0, 0, 0], ["I", "24e", 0.2457, 0, 0]], "relaxed_in": "r²SCAN+rVV10", "starting_structure": "a guess, made by putting other elements into another crystal's structure, with its cell estimated from like compounds, by learned potentials and a fit to DFT's volumes"}, "values": {"filled_shells": {"Zr 4d": {"electrons_per_atom": 2.6, "centre_eV": null, "lower_mark_eV": null, "upper_mark_eV": -1.6}, "I 5p": {"electrons_per_atom": 5.4, "centre_eV": -1.42, "lower_mark_eV": -2.7, "upper_mark_eV": -0.3}}, "shares_within_0.3_eV_of_the_valence_band_top_percent": {"I 5p": 99, "the rest": 1}, "shares_within_0.3_eV_of_the_conduction_band_bottom_percent": {"Zr 4d": 79, "I 5p": 15, "the rest": 5}, "shares_of_the_highest_filled_state_percent": {"I 5p": 100}, "shares_of_the_lowest_empty_state_percent": {"Zr 4d": 83, "I 5p": 9, "the rest": 8}}, "ground_state": {"method": "r²SCAN+rVV10", "program": "our DFT code", "energy_above_hull_meV_per_atom": 0, "magnetic_order": "none"}, "notes_on_the_results": {"notes": ["Part of Zr 4d lies far down, among the s bands, which pull its lower mark down to −7.4 eV, and can pull its centre too, which comes out at −2.32 eV, so neither is given as a value."]}, "run_times": {"this_property": ["Our DFT code, r²SCAN+rVV10 single point with density of states (9 atoms, 4×4×4 k-mesh, 9×9×9 k-mesh for the density of states): 38 s on 16 vCPUs (Intel Xeon)."]}}